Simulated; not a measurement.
{"series": "Adsorption of EtOH on H-ended Ge", "what_changes": "the face", "about": "These values are gathered from the members' own records, and the series may have further members that aren't given here. A pair of members is compared in the methods that have both. The methods disagree on it if two put it in opposite orders, each by more than any stated margin, and it's otherwise too close to tell if one is within that margin. Signs are counted likewise. A percentage is null where the mean size is within the margin. Agreement between methods doesn't show that they're right.", "quantities": [{"quantity": "adsorption energy, in eV", "methods_and_checks": ["Plane-wave PAW DFT, with one adsorbate in a periodic slab's cell. A learned potential proposed the poses, r²SCAN+rVV10 relaxed the best, and the other functionals took its lowest structure, which they relaxed again on metals and left as it was elsewhere, so another form may be lower in them. Each value is for the lowest structure found in which the adsorbate stays whole, counted from the clean slab and the free adsorbate, and is negative for binding. A member that reacted in every start, or in effect in its lowest structure, is missing. Reactions weren't searched for and no barrier was calculated, so a member with no remark on a lower product may be only metastable too. Members can also differ in their cell, as each one's coverage shows, and unlike surfaces in their slab's thickness and in how fully they're ended."], "members": [{"member": "Ge(100)-(2×1), with one H on each dimer atom", "note": "0.8 per nm²; no bond to the surface; its class is unchecked against measurements", "r²SCAN+rVV10": -0.35, "rev-vdW-DF2": -0.3, "RPBE-D3": -0.29, "HSE06-D3": -0.35, "ωB97M-V": -0.4}, {"member": "Ge(110), with one H on each top Ge atom", "note": "0.7 per nm²; no bond to the surface; its class is unchecked against measurements", "r²SCAN+rVV10": -0.26, "rev-vdW-DF2": -0.23, "RPBE-D3": -0.25, "HSE06-D3": -0.26, "ωB97M-V": -0.28}, {"member": "Ge(111), with one H on each top Ge atom", "note": "0.8 per nm²; no bond to the surface; its class is unchecked against measurements", "r²SCAN+rVV10": -0.23, "rev-vdW-DF2": -0.2, "RPBE-D3": -0.22, "HSE06-D3": -0.26, "ωB97M-V": -0.26}], "agreement": {"margin": 0.05, "all methods": {"on_each_member's_sign": {"agree": 3, "disagree": 0}, "on_each_pair's_order": {"agree": 1, "disagree": 0, "too_close_to_tell": 2}}, "rev-vdW-DF2 against r²SCAN+rVV10": {"on_each_member's_sign": {"agree": 3, "disagree": 0}, "on_each_pair's_order": {"agree": 2, "disagree": 0, "too_close_to_tell": 1}, "mean_difference": 0.0367, "mean_absolute_difference_as_percent_of_the_mean_size": 13.1, "mean_absolute_difference_in_changes_between_members_as_percent_of_their_mean_size": 16.7}, "RPBE-D3 against r²SCAN+rVV10": {"on_each_member's_sign": {"agree": 3, "disagree": 0}, "on_each_pair's_order": {"agree": 1, "disagree": 0, "too_close_to_tell": 2}, "mean_difference": 0.0267, "mean_absolute_difference_as_percent_of_the_mean_size": 9.5, "mean_absolute_difference_in_changes_between_members_as_percent_of_their_mean_size": 41.7}, "HSE06-D3 against r²SCAN+rVV10": {"on_each_member's_sign": {"agree": 3, "disagree": 0}, "on_each_pair's_order": {"agree": 2, "disagree": 0, "too_close_to_tell": 1}, "mean_difference": -0.01, "mean_absolute_difference_as_percent_of_the_mean_size": 3.6, "mean_absolute_difference_in_changes_between_members_as_percent_of_their_mean_size": 25.0}, "ωB97M-V against r²SCAN+rVV10": {"on_each_member's_sign": {"agree": 3, "disagree": 0}, "on_each_pair's_order": {"agree": 2, "disagree": 0, "too_close_to_tell": 1}, "mean_difference": -0.0333, "mean_absolute_difference_as_percent_of_the_mean_size": 11.9, "mean_absolute_difference_in_changes_between_members_as_percent_of_their_mean_size": 25.0}}}]}